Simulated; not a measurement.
{"series": "Mo clusters on bare α-Al₂O₃(0001)", "what_changes": "the number of atoms", "about": "These values are gathered from the members' own records, and the series may have further members that aren't given here. A pair of members is compared in the methods that have both. The methods disagree on it if two put it in opposite orders, each by more than any stated margin, and it's otherwise too close to tell if one is within that margin. Signs are counted likewise. A percentage is null where the mean size is within the margin. Agreement between methods doesn't show that they're right.", "quantities": [{"quantity": "binding of the last atom, against a lone adatom, in eV", "methods_and_checks": ["Slab DFT in our DFT code, on the lowest flat and heaped clusters that a search with learned potentials and DFT found. Each semilocal method relaxed those, and any hybrid's or VASP's values are single points. A positive binding is a gain. One that breaks or much stretches a bond of the slab counts as reacted, and is used only where no other was found, or where most clusters react. A cluster is heaped if an atom sits on top of others, or stands over 1.2 Å above one and clearly further from the slab, so an upright one counts. Any other is called flat, and can be tilted, puckered or even three-dimensional. Either may be a saddle. This method missed our own marks against measurements. In r²SCAN+rVV10, dimers' binding on metals had a median error of 47% (0.09 eV; always guessing the measured median gives 34%), too strong in 6 of 14, with the right sign in 10 of 11 changes over 0.1 eV. Lone atoms' binding, nearly all on metals, had a median error of 26% (0.53 eV; always guessing the measured median gives 15%), too strong in 21 of 26, with the right sign in 48 of 62 changes over 0.1 eV. Whether the flat cluster of six is the lower gave the observed wetting in 50 of 59 pairs, and wrongly said 'wets' in 9 and 'does not wet' in 0, while guessing that metals alone are wetted gets 50. No nitride, silica or passivated face was among these. The search can miss a form's lowest cluster, and the slab, its mesh or a sheet's cell can be too small. A search of twice the effort from another seed, on 25 random pairs whose surface mostly stays intact, ended over 0.1 eV lower for 8 of 129 structures and as much higher for 1 (by at most 1.2 eV, or 11% of that one's binding against free atoms). It found 6 forms that the first hadn't, and missed 3. With a denser mesh (and a metal one layer thicker) or a wider sheet, the binding per atom of 12 clusters of four against free atoms moved by at most 0.09 eV (2%). Heaped less flat moved by at most 0.11 eV (10% of its mean size), but for one case whose new search missed the lowest heap, by 2.0 eV."], "members": [{"member": "2 atoms", "note": "Its flat form's atoms differ in height by 1.4 Å, so that form isn't a level layer.", "r²SCAN+rVV10": 2.62, "PBEsol": 3.87, "rev-vdW-DF2": 3.68, "HSE06+D3(BJ)": 2.53}, {"member": "3 atoms", "note": "Its flat form's atoms differ in height by 1.6 Å, so that form isn't a level layer.", "r²SCAN+rVV10": 2.76, "PBEsol": 3.88, "rev-vdW-DF2": 3.53}, {"member": "4 atoms", "note": "Its flat form's atoms differ in height by 1.6 Å, so that form isn't a level layer. Its own record lists doubts.", "r²SCAN+rVV10": 2.85, "PBEsol": 3.48, "rev-vdW-DF2": 3.26}, {"member": "5 atoms", "note": "Its flat form's atoms differ in height by 1.6 Å, so that form isn't a level layer. Its own record lists doubts.", "r²SCAN+rVV10": 2.97, "PBEsol": 3.85, "rev-vdW-DF2": 3.59}, {"member": "6 atoms", "note": "Its flat form's atoms differ in height by 1.6 Å, so that form isn't a level layer. Its own record lists doubts.", "r²SCAN+rVV10": 3.04, "PBEsol": 4.02, "rev-vdW-DF2": 3.66}], "agreement": {"margin": 0.05, "all methods": {"on_each_member's_sign": {"agree": 5, "disagree": 0}, "on_each_pair's_order": {"agree": 4, "disagree": 4, "too_close_to_tell": 2}}, "PBEsol against r²SCAN+rVV10": {"on_each_member's_sign": {"agree": 5, "disagree": 0}, "on_each_pair's_order": {"agree": 5, "disagree": 2, "too_close_to_tell": 3}, "mean_difference": 0.972, "mean_absolute_difference_as_percent_of_the_mean_size": 34.1, "mean_absolute_difference_in_changes_between_members_as_percent_of_their_mean_size": 141.0}, "rev-vdW-DF2 against r²SCAN+rVV10": {"on_each_member's_sign": {"agree": 5, "disagree": 0}, "on_each_pair's_order": {"agree": 5, "disagree": 4, "too_close_to_tell": 1}, "mean_difference": 0.696, "mean_absolute_difference_as_percent_of_the_mean_size": 24.4, "mean_absolute_difference_in_changes_between_members_as_percent_of_their_mean_size": 138.1}}}, {"quantity": "energy per atom over the bulk metal, in eV", "methods_and_checks": ["Slab DFT in our DFT code, on the lowest flat and heaped clusters that a search with learned potentials and DFT found. Each semilocal method relaxed those, and any hybrid's or VASP's values are single points. A positive binding is a gain. One that breaks or much stretches a bond of the slab counts as reacted, and is used only where no other was found, or where most clusters react. A cluster is heaped if an atom sits on top of others, or stands over 1.2 Å above one and clearly further from the slab, so an upright one counts. Any other is called flat, and can be tilted, puckered or even three-dimensional. Either may be a saddle. This method missed our own marks against measurements. In r²SCAN+rVV10, dimers' binding on metals had a median error of 47% (0.09 eV; always guessing the measured median gives 34%), too strong in 6 of 14, with the right sign in 10 of 11 changes over 0.1 eV. Lone atoms' binding, nearly all on metals, had a median error of 26% (0.53 eV; always guessing the measured median gives 15%), too strong in 21 of 26, with the right sign in 48 of 62 changes over 0.1 eV. Whether the flat cluster of six is the lower gave the observed wetting in 50 of 59 pairs, and wrongly said 'wets' in 9 and 'does not wet' in 0, while guessing that metals alone are wetted gets 50. No nitride, silica or passivated face was among these. The search can miss a form's lowest cluster, and the slab, its mesh or a sheet's cell can be too small. A search of twice the effort from another seed, on 25 random pairs whose surface mostly stays intact, ended over 0.1 eV lower for 8 of 129 structures and as much higher for 1 (by at most 1.2 eV, or 11% of that one's binding against free atoms). It found 6 forms that the first hadn't, and missed 3. With a denser mesh (and a metal one layer thicker) or a wider sheet, the binding per atom of 12 clusters of four against free atoms moved by at most 0.09 eV (2%). Heaped less flat moved by at most 0.11 eV (10% of its mean size), but for one case whose new search missed the lowest heap, by 2.0 eV."], "members": [{"member": "2 atoms", "note": "Its flat form's atoms differ in height by 1.4 Å, so that form isn't a level layer.", "r²SCAN+rVV10": 3.4, "PBEsol": 3.59, "rev-vdW-DF2": 3.34}, {"member": "3 atoms", "note": "Its flat form's atoms differ in height by 1.6 Å, so that form isn't a level layer.", "r²SCAN+rVV10": 2.91, "PBEsol": 2.94, "rev-vdW-DF2": 2.78}, {"member": "4 atoms", "note": "Its flat form's atoms differ in height by 1.6 Å, so that form isn't a level layer. Its own record lists doubts.", "r²SCAN+rVV10": 2.65, "PBEsol": 2.72, "rev-vdW-DF2": 2.56}, {"member": "5 atoms", "note": "Its flat form's atoms differ in height by 1.6 Å, so that form isn't a level layer. Its own record lists doubts.", "r²SCAN+rVV10": 2.47, "PBEsol": 2.51, "rev-vdW-DF2": 2.37}, {"member": "6 atoms", "note": "Its flat form's atoms differ in height by 1.6 Å, so that form isn't a level layer. Its own record lists doubts.", "r²SCAN+rVV10": 2.33, "PBEsol": 2.34, "rev-vdW-DF2": 2.23}], "agreement": {"margin": 0.04, "all methods": {"on_each_member's_sign": {"agree": 5, "disagree": 0}, "on_each_pair's_order": {"agree": 10, "disagree": 0}}, "PBEsol against r²SCAN+rVV10": {"on_each_member's_sign": {"agree": 5, "disagree": 0}, "on_each_pair's_order": {"agree": 10, "disagree": 0}, "mean_difference": 0.068, "mean_absolute_difference_as_percent_of_the_mean_size": 2.5, "mean_absolute_difference_in_changes_between_members_as_percent_of_their_mean_size": 15.5}, "rev-vdW-DF2 against r²SCAN+rVV10": {"on_each_member's_sign": {"agree": 5, "disagree": 0}, "on_each_pair's_order": {"agree": 10, "disagree": 0}, "mean_difference": -0.096, "mean_absolute_difference_as_percent_of_the_mean_size": 3.5, "mean_absolute_difference_in_changes_between_members_as_percent_of_their_mean_size": 5.8}}}, {"quantity": "heaped less flat, for the whole cluster (positive if flat is lower), in eV", "methods_and_checks": ["Slab DFT in our DFT code, on the lowest flat and heaped clusters that a search with learned potentials and DFT found. Each semilocal method relaxed those, and any hybrid's or VASP's values are single points. A positive binding is a gain. One that breaks or much stretches a bond of the slab counts as reacted, and is used only where no other was found, or where most clusters react. A cluster is heaped if an atom sits on top of others, or stands over 1.2 Å above one and clearly further from the slab, so an upright one counts. Any other is called flat, and can be tilted, puckered or even three-dimensional. Either may be a saddle. This method missed our own marks against measurements. In r²SCAN+rVV10, dimers' binding on metals had a median error of 47% (0.09 eV; always guessing the measured median gives 34%), too strong in 6 of 14, with the right sign in 10 of 11 changes over 0.1 eV. Lone atoms' binding, nearly all on metals, had a median error of 26% (0.53 eV; always guessing the measured median gives 15%), too strong in 21 of 26, with the right sign in 48 of 62 changes over 0.1 eV. Whether the flat cluster of six is the lower gave the observed wetting in 50 of 59 pairs, and wrongly said 'wets' in 9 and 'does not wet' in 0, while guessing that metals alone are wetted gets 50. No nitride, silica or passivated face was among these. The search can miss a form's lowest cluster, and the slab, its mesh or a sheet's cell can be too small. A search of twice the effort from another seed, on 25 random pairs whose surface mostly stays intact, ended over 0.1 eV lower for 8 of 129 structures and as much higher for 1 (by at most 1.2 eV, or 11% of that one's binding against free atoms). It found 6 forms that the first hadn't, and missed 3. With a denser mesh (and a metal one layer thicker) or a wider sheet, the binding per atom of 12 clusters of four against free atoms moved by at most 0.09 eV (2%). Heaped less flat moved by at most 0.11 eV (10% of its mean size), but for one case whose new search missed the lowest heap, by 2.0 eV."], "members": [{"member": "3 atoms", "note": "Its flat form's atoms differ in height by 1.6 Å, so that form isn't a level layer.", "r²SCAN+rVV10": 0.35, "PBEsol": 0.26, "rev-vdW-DF2": 0.2}, {"member": "4 atoms", "note": "Its flat form's atoms differ in height by 1.6 Å, so that form isn't a level layer. Its own record lists doubts.", "r²SCAN+rVV10": -0.1, "PBEsol": 0.02, "rev-vdW-DF2": -0.03, "HSE06+D3(BJ)": 0.2}, {"member": "5 atoms", "note": "Its flat form's atoms differ in height by 1.6 Å, so that form isn't a level layer. Its own record lists doubts.", "r²SCAN+rVV10": -0.23, "PBEsol": -0.47, "rev-vdW-DF2": -0.43}, {"member": "6 atoms", "note": "Its flat form's atoms differ in height by 1.6 Å, so that form isn't a level layer. Its own record lists doubts.", "r²SCAN+rVV10": -0.12, "PBEsol": -0.18, "rev-vdW-DF2": -0.16, "HSE06+D3(BJ)": 0.24}], "agreement": {"margin": 0.05, "all methods": {"on_each_member's_sign": {"agree": 2, "disagree": 2}, "on_each_pair's_order": {"agree": 5, "disagree": 0, "too_close_to_tell": 1}}, "PBEsol against r²SCAN+rVV10": {"on_each_member's_sign": {"agree": 3, "disagree": 0, "too_close_to_tell": 1}, "on_each_pair's_order": {"agree": 5, "disagree": 0, "too_close_to_tell": 1}, "mean_difference": -0.0675, "mean_absolute_difference_as_percent_of_the_mean_size": 63.7, "mean_absolute_difference_in_changes_between_members_as_percent_of_their_mean_size": 63.1}, "rev-vdW-DF2 against r²SCAN+rVV10": {"on_each_member's_sign": {"agree": 3, "disagree": 0, "too_close_to_tell": 1}, "on_each_pair's_order": {"agree": 5, "disagree": 0, "too_close_to_tell": 1}, "mean_difference": -0.08, "mean_absolute_difference_as_percent_of_the_mean_size": 57.5, "mean_absolute_difference_in_changes_between_members_as_percent_of_their_mean_size": 52.3}, "HSE06+D3(BJ) against r²SCAN+rVV10": {"on_each_member's_sign": {"agree": 0, "disagree": 2}, "on_each_pair's_order": {"agree": 0, "disagree": 0, "too_close_to_tell": 1}, "mean_difference": 0.33, "mean_absolute_difference_as_percent_of_the_mean_size": 300.0, "mean_absolute_difference_in_changes_between_members_as_percent_of_their_mean_size": null}}}]}